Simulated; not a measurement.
{"title": "H dissolved in NbC, between its sites and at its vacancies", "series": ["H in conducting carbides, at vacancies", "H in conducting carbides, between the sites", "Light impurities in NbC, at C vacancies", "Light impurities in NbC, at Nb vacancies", "Light impurities in NbC, between the sites"], "method": "Plane-wave PAW DFT in VASP 6.6.1, in a neutral periodic cell of the ideal crystal, of fixed size, with no spin–orbit coupling. The supercells have no spin, though PBEsol tested the guest's main structures for a moment. The learned potentials PET-OMat-S 1.0 and PET-MAD-S 1.6 proposed structures and shaped the optimiser's steps, and give none of the values. r²SCAN relaxed them with quicker settings: a coarse 2×2×2 k-mesh, a smearing of 0.2 eV, a cutoff of 400 eV, and softer PAW datasets, some with fewer semicore shells. Those also gave the guest's force constants, by central differences with the host held still. Its final energies are single points at 500 eV, with the recommended or harder datasets, on a 5×5×5 mesh in the coarse mesh's density (Harris's energy), extrapolated from a smearing of 0.1 eV to none. For those each structure was given any symmetry that it had within 0.1 Å, and stretched to those datasets' lattice, which was relaxed at 800 eV. r²SCAN+rVV10, PBEsol and RPBE gave single points at those structures on the coarse mesh, stretched to each one's own lattice (for r²SCAN+rVV10 only to first order, by the pressure), and take r²SCAN's correction for the mesh and its force constants. Each relaxed its own gases and elements.", "search": "Each potential relaxed the guest from starts all over the crystal and within 2.8 Å of each vacancy, and shook the lowest forms. Forms with a neighbour of another element in the vacancy, and the guest at that neighbour's site, were also sought. r²SCAN screened the unlike low ones by single points, and relaxed the likeliest. A lower form can be missed, and the guest meets no other defect or guest. Twenty random cases were searched again, harder and from another seed but with the same potentials. They gave no lower interstitial, and one trap that was 0.04 eV lower. ", "definitions": "A solution energy is that of putting one guest atom in the crystal, in the lowest form found, and is positive where that costs energy. It's static unless it has the zero-point energies, of the guest and the gas alone. At a vacancy the guest may take the empty site or lie beside it, and the removed atom joins its own pure element (diamond; body-centred cubic Nb), so those energies are lower in a crystal that is poor in that element, and the sites are not for one equilibrium. A binding energy is that gained when an interstitial guest meets a vacancy that is already there. A solubility is the guests per host atom in equilibrium with 1 bar of each named gas, for an ideal gas and guests that don't meet. Above about −2 it only says how far the guest's activity must fall for the solution to be dilute, and any compound that the guest forms with the host would cap it. Values at a temperature count the guest's own harmonic vibrations and its equivalent places, but not the host's vibrations, expansion, melting or changes of phase, which can be worth a decade or two. A relaxation volume is the defect's swelling of the crystal at a fixed shape: the rise in the cell's pressure times its volume, over the bulk modulus for an even scaling of the perfect crystal. A free crystal's can differ much where the crystal is anisotropic or its atoms shift under pressure, and a small one even in sign. The strain energy is roughly what the even swelling would release, and hasn't been taken off.", "known_errors": "We found no sound measurement for this sort of guest and host, so these values are unchecked. In tests, a still finer mesh moved solution and binding energies by up to 0.07 eV (6%) in eight cases, harder datasets at 600 eV by up to 0.04 eV (1%) in six, and a self-consistent density moved five solution energies by up to 0.03 eV (1%). Seventeen metals' vacancies were within 3% of a second program's. The fine mesh's own correction can be 0.6 eV (20 to 60%), so the other methods, which borrow it, aren't wholly independent. The cell's size wasn't tested. Relaxation volumes come from the coarse mesh, and were up to 12% off for five interstitials, and probably about 20% for copper's vacancy, though one doubtful test gave 50%.", "host": {"name": "NbC", "structure": "rock salt", "space_group": "Fm-3m (225)", "r²SCAN lattice constants, Å": [4.479, 4.479, 4.479], "r²SCAN bulk modulus, under a uniform stretch with no relaxation, GPa": 312, "supercell": "128 sites, about 13 Å or more from their images", "formation energy, eV per atom": {"r²SCAN": -0.69, "r²SCAN+rVV10": -0.7, "PBEsol": -0.64, "RPBE": -0.61}, "r²SCAN mean Bader charges, e": {"Nb": 1.81, "C": -1.81}}, "forms": {"as an interstitial": {"solution energy, eV": {"from H₂ gas": {"static": {"r²SCAN": 1.9, "r²SCAN+rVV10": 1.89, "PBEsol": 1.9, "RPBE": 2.08}, "with zero-point energies": {"r²SCAN": 2.05, "r²SCAN+rVV10": 2.04, "PBEsol": 2.05, "RPBE": 2.23}}}, "agreement": "r²SCAN, r²SCAN+rVV10, PBEsol and RPBE put the static solution energy from H₂ gas from 1.89 to 2.08 eV, a spread of 10% of r²SCAN's value.", "log₁₀ of the solubility in this form": {"under H₂": {"100 °C": {"r²SCAN": -29.9, "r²SCAN+rVV10": -29.7, "PBEsol": -29.9, "RPBE": -32.4}, "400 °C": {"r²SCAN": -17.9, "r²SCAN+rVV10": -17.8, "PBEsol": -18.0, "RPBE": -19.3}, "800 °C": {"r²SCAN": -12.4, "r²SCAN+rVV10": -12.3, "PBEsol": -12.4, "RPBE": -13.3}}}, "r²SCAN's lowest form": {"form": "The guest lies 1.06 Å from the nearest site, which is one of C.", "guest's nearest atoms' distances, Å": {"C": [1.12]}, "guest's Bader charge, e": -0.22, "guest's Bader volume, Å³": 2.7, "quanta of the guest's vibrations, meV": [134, 134, 306], "relaxation volume, Å³": 4.0, "strain energy of the fixed cell, eV": 0.01, "atoms around the guest (x y z from it, Å)": "C -0.65 -0.65 -0.65; Nb -0.67 -0.67 1.79; Nb -0.67 1.79 -0.67; Nb 1.79 -0.67 -0.67; C -0.62 1.63 1.63; C 1.63 -0.62 1.63; C 1.63 1.63 -0.62; Nb 1.61 1.61 1.61; Nb -2.92 -0.60 -0.60; Nb -0.60 -2.92 -0.60; Nb -0.60 -0.60 -2.92; C 1.65 -2.88 -0.62; C -2.88 1.65 -0.62; C 1.65 -0.62 -2.88; C -0.62 1.65 -2.88; C -2.88 -0.62 1.65; C -0.62 -2.88 1.65"}}, "at the C vacancy": {"lone vacancy's formation energy, eV": {"r²SCAN": 0.19, "RPBE": 0.03}, "solution energy, with the making of the vacancy, eV": {"from H₂ gas": {"static": {"r²SCAN": 0.12, "r²SCAN+rVV10": 0.14, "PBEsol": -0.12, "RPBE": 0.14}, "with zero-point energies": {"r²SCAN": 0.11, "r²SCAN+rVV10": 0.12, "PBEsol": -0.13, "RPBE": 0.12}}}, "binding energy, eV": {"static": {"r²SCAN": 1.96, "r²SCAN+rVV10": 2.02, "PBEsol": 2.16, "RPBE": 1.97}, "with zero-point energies": {"r²SCAN": 2.13, "r²SCAN+rVV10": 2.19, "PBEsol": 2.33, "RPBE": 2.14}}, "log₁₀ of the vacancies per host atom that would trap half of the guests": {"100 °C": {"r²SCAN": -28.3, "r²SCAN+rVV10": -29.0, "PBEsol": -30.9, "RPBE": -28.4}, "400 °C": {"r²SCAN": -15.6, "r²SCAN+rVV10": -16.1, "PBEsol": -17.1, "RPBE": -15.7}, "800 °C": {"r²SCAN": -9.9, "r²SCAN+rVV10": -10.1, "PBEsol": -10.8, "RPBE": -9.9}}, "in r²SCAN": {"form": "The guest is on a site of C, 0.0 Å from its centre.", "guest's nearest atoms' distances, Å": {"Nb": [2.36, 2.36, 2.36, 2.36, 2.36, 2.36]}, "guest's Bader charge, e": -0.68, "guest's Bader volume, Å³": 6.7, "quanta of the guest's vibrations, meV": [79, 79, 79], "relaxation volume, Å³": -0.5, "strain energy of the fixed cell, eV": 0.0, "atoms around the guest (x y z from it, Å)": "Nb -2.36 0.00 0.00; Nb 0.00 -2.36 0.00; Nb 0.00 0.00 2.36; Nb 0.00 0.00 -2.36; Nb 0.00 2.36 0.00; Nb 2.36 0.00 0.00; C 0.00 2.25 2.25; C 0.00 -2.25 -2.25; C 2.25 0.00 2.25; C 2.25 -2.25 0.00; C -2.25 0.00 -2.25; C -2.25 2.25 0.00; C 2.25 2.25 0.00; C 2.25 0.00 -2.25; C 0.00 2.25 -2.25; C -2.25 -2.25 0.00; C -2.25 0.00 2.25; C 0.00 -2.25 2.25"}}, "at the Nb vacancy": {"lone vacancy's formation energy, eV": {"r²SCAN": 4.51, "r²SCAN+rVV10": 4.71, "PBEsol": 5.09, "RPBE": 4.35}, "solution energy, with the making of the vacancy, eV": {"from H₂ gas": {"static": {"r²SCAN": 4.55, "r²SCAN+rVV10": 4.71, "PBEsol": 5.01, "RPBE": 4.55}, "with zero-point energies": {"r²SCAN": 4.66, "r²SCAN+rVV10": 4.82, "PBEsol": 5.13, "RPBE": 4.66}}}, "binding energy, eV": {"static": {"r²SCAN": 1.85, "r²SCAN+rVV10": 1.89, "PBEsol": 1.98, "RPBE": 1.88}, "with zero-point energies": {"r²SCAN": 1.89, "r²SCAN+rVV10": 1.93, "PBEsol": 2.02, "RPBE": 1.92}}, "agreement": "r²SCAN, r²SCAN+rVV10, PBEsol and RPBE put the static binding energy from 1.85 to 1.98 eV, a spread of 7% of r²SCAN's value.", "log₁₀ of the vacancies per host atom that would trap half of the guests": {"100 °C": {"r²SCAN": -25.9, "r²SCAN+rVV10": -26.3, "PBEsol": -27.6, "RPBE": -26.2}, "400 °C": {"r²SCAN": -14.6, "r²SCAN+rVV10": -14.9, "PBEsol": -15.6, "RPBE": -14.8}, "800 °C": {"r²SCAN": -9.4, "r²SCAN+rVV10": -9.6, "PBEsol": -10.0, "RPBE": -9.5}}, "in r²SCAN": {"form": "The guest lies 1.09 Å from the nearest site, which is one of C. Site with no atom of its own within 0.7 Å: Nb (1.2 Å from the guest).", "guest's nearest atoms' distances, Å": {"C": [1.1]}, "guest's Bader charge, e": 0.08, "guest's Bader volume, Å³": 3.5, "quanta of the guest's vibrations, meV": [66, 66, 357], "relaxation volume, Å³": -1.2, "strain energy of the fixed cell, eV": 0.0, "atoms around the guest (x y z from it, Å)": "C 0.00 0.00 1.10; Nb 0.00 2.33 1.03; Nb 2.33 0.00 1.03; Nb -2.33 0.00 1.03; Nb 0.00 -2.33 1.03; C 2.29 0.00 -1.16; C 0.00 2.29 -1.16; C 0.00 -2.29 -1.16; C -2.29 0.00 -1.16; Nb 0.00 0.00 3.32; Nb 2.21 -2.21 -1.16; Nb -2.21 2.21 -1.16; Nb 2.21 2.21 -1.16; Nb -2.21 -2.21 -1.16; C 2.25 2.25 1.08; C -2.25 -2.25 1.08; C 2.25 -2.25 1.08; C -2.25 2.25 1.08; C 0.00 0.00 -3.46"}}}, "run_times": ["a perfect crystal, relaxed in r²SCAN in VASP, 4 runs (1 to 2 atoms): 56 to 140 s each on 32 vCPUs (AMD EPYC, Intel Xeon).", "a perfect crystal, relaxed in PBEsol in VASP, 3 runs (1 to 2 atoms): 43 to 53 s each on 32 vCPUs (AMD EPYC, Intel Xeon).", "a perfect crystal, relaxed in RPBE in VASP, 3 runs (1 to 2 atoms): 35 to 64 s each on 32 vCPUs (AMD EPYC, Intel Xeon).", "a perfect crystal, relaxed in r²SCAN+rVV10 in VASP, 3 runs (1 to 2 atoms): 68 to 127 s each on 32 vCPUs (AMD EPYC).", "a reference gas, relaxed in r²SCAN in VASP, with its vibrations (2 atoms): 197 s on 16 vCPUs (AMD EPYC).", "a reference gas, relaxed in PBEsol in VASP, with its vibrations (2 atoms): 195 s on 16 vCPUs (AMD EPYC).", "a reference gas, relaxed in RPBE in VASP, with its vibrations (2 atoms): 90 s on 16 vCPUs (AMD EPYC).", "a reference gas, relaxed in r²SCAN+rVV10 in VASP, with its vibrations (2 atoms): 550 s on 16 vCPUs (AMD EPYC).", "single points in r²SCAN and r²SCAN+rVV10 in VASP, with Bader charges by critic2, and r²SCAN's levels on the fine mesh, 8 runs (127 to 129 atoms): 2,952 to 11,739 s each on 32 vCPUs (AMD EPYC, Intel Xeon).", "a PBEsol single point in VASP, on the coarse mesh, 8 runs (127 to 129 atoms): 826 to 1,227 s each on 16 vCPUs (AMD EPYC, Intel Xeon).", "a RPBE single point in VASP, on the coarse mesh, 8 runs (127 to 129 atoms): 1,152 to 1,691 s each on 16 vCPUs (AMD EPYC, Intel Xeon).", "a search for forms and paths with the learned potential PET-OMat-S 1.0, which only proposes structures (129 atoms): 817 s on 8 vCPUs (AMD EPYC).", "a search for forms and paths with the learned potential PET-MAD-S 1.6, which only proposes structures (129 atoms): 1,730 s on 8 vCPUs (AMD EPYC).", "the choice of the next runs, with any further paths from the learned potential PET-OMat-S 1.0, 4 runs: 2 s each on 4 vCPUs (AMD EPYC, Intel Xeon).", "a r²SCAN single point in VASP, to screen a proposed structure, 17 runs (127 to 129 atoms): 621 to 1,093 s each on 16 vCPUs (AMD EPYC, Intel Xeon).", "a r²SCAN relaxation in VASP, with the guest's force constants, 4 runs (128 to 129 atoms): 3,224 to 5,618 s each on 32 vCPUs (AMD EPYC).", "a r²SCAN search for a saddle in VASP, with the guest's force constants and a descent to its ends, 2 runs (129 atoms): 4,353 to 10,769 s each on 32 vCPUs (Intel Xeon).", "PBEsol single points in VASP, with and without spin, 4 runs (128 to 129 atoms): 1,792 to 2,371 s each on 16 vCPUs (AMD EPYC).", "a search for single sites' forms with the learned potential PET-MAD-S 1.6, which only proposes structures, 2 runs (127 atoms): 446 to 506 s each on 4 vCPUs (Intel Xeon).", "a search for single sites' forms with the learned potential PET-OMat-S 1.0, which only proposes structures, 2 runs (127 atoms): 286 to 416 s each on 4 vCPUs (Intel Xeon).", "a r²SCAN relaxation in VASP, 2 runs (127 atoms): 3,131 to 4,666 s each on 32 vCPUs (Intel Xeon).", "a search for the guest's forms at a vacancy with the learned potential PET-OMat-S 1.0, which only proposes structures, 4 runs (128 atoms): 95 to 205 s each on 8 vCPUs (AMD EPYC).", "a search for the guest's forms at a vacancy with the learned potential PET-MAD-S 1.6, which only proposes structures, 2 runs (128 atoms): 167 to 263 s each on 8 vCPUs (AMD EPYC)."]}